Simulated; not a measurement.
{"material": "P6₃/mmc CaIn₂P₂(10-12) on Pnma MoO₃(100)", "family": "junctions of semiconductors and insulators", "design": {"substrate": "MoO3", "film": "CaIn2P2", "fit": 1}, "method": "One abrupt interface between two stoichiometric slabs in vacuum, at 0 K, with the film strained to the substrate. Indices are on the axes of each space group's standard setting. Each crystal was relaxed beforehand in r²SCAN+rVV10 in VASP. The learned potential PET-MAD ranked its faces and endings, and with D3 chose the arrangement, and but for magnetic metals and some other magnets set the film's thinning and inner displacements and each slab's far face, which DFT holds as they are. r²SCAN+rVV10 in our DFT code (PAW, 480 eV, dipole correction) relaxed up to 6 Å on each side of the interface, and the same atoms of each slab alone, for up to three pairs of endings. The values are those of the pair with the highest work of separation less the cost of its two cuts, which is the potential's less what the bare slabs gain in DFT. Band edges are those of the unstrained bulk crystals in HSE06, plus any spin–orbit shift from r²SCAN in VASP, lined up by the atoms' potentials in each slab's middle, and followed to the interface along any field there.", "check_against_measurements": {"summary": "The valence offsets were compared with published measurements on 103 pairs, whatever face was measured, and the conduction offsets on 40, many of them derived from measured gaps. They were 0.91 and 0.93 eV off (root mean square). Half of the valence offsets were within 0.38 eV, but 19 missed by over 1 eV, and the worst by 3.9 eV. Sorted afterwards, those with a face that is said to be made neutral by a partly filled plane, or with a warning of a field, did no better than predicting no change, and those with a gap of over 6 eV were about 1.2 eV off. The work and the dipole are unchecked. About a fifth of the library was added after this comparison: most of its magnets, ordered alloys and semimetals, every crystal of over 24 atoms, and those with Pr, Nd or a noble gas.", "properties": {"valence offset": {"bar": "missed, with a mean error in a change of 0.92 eV, against a bar of 0.35 and 1.76 for predicting no change", "least_change_taken_as_resolved": "0.95 eV"}, "conduction offset": {"bar": "missed, with a mean error in a change of 0.70 eV, against a bar of 0.35 and 1.42 for predicting no change", "least_change_taken_as_resolved": "0.95 eV"}}}, "warnings": ["Nothing tests how far the two crystals would react in time, or whether this interface could be grown. Other faces, endings or oxygen contents can give very different values."], "caution": "Some of these results are doubtful; see the notes after them.", "substrate": {"formula": "MoO3", "space_group": "Pnma", "lattice_lengths_A": [13.616, 3.687, 3.901], "face": "(100)", "cells_in_the_ending": 1, "outer_planes_before_relaxing": "O, MoO at 1.8 Å, O at 2.2 Å", "on_the_relaxed_bare_face": "each element's outermost atom lies at a depth of 0.0 Å for O and 1.7 Å for Mo", "hse06_gap_eV": 3.2, "r2scan_rvv10_gap_without_spin_orbit_coupling_eV": 2.25, "spin_orbit_coupling_included": true, "bare_ionisation_energy_eV": 9.55, "bare_electron_affinity_eV": 6.35}, "film": {"formula": "CaIn2P2", "space_group": "P6_3/mmc", "lattice_lengths_A": [4.036, 4.036, 17.422], "face": "(10-12)", "cells_in_the_ending": 1, "outer_planes_before_relaxing": "P, In at 0.4 Å, P at 1.1 Å, Ca₂In₂ at 1.5 Å (the cut goes through a plane of P₂, and leaves it partly filled, with P)", "on_the_relaxed_bare_face": "each element's outermost atom lies at a depth of 0.0 Å for P, 1.0 Å for In and 1.6 Å for Ca", "note": "The lattice lengths are the unstrained crystal's, and the bare levels the strained film's.", "hse06_gap_eV": 1.14, "r2scan_rvv10_gap_without_spin_orbit_coupling_eV": 0.86, "spin_orbit_coupling_included": true, "bare_ionisation_energy_eV": 4.7, "bare_electron_affinity_eV": 3.56}, "fit": "1 cell of CaIn₂P₂(10-12) on 5 of MoO₃(100), with [1-210] along [001], in 71.9 Å² and 190 atoms; the film is strained by −1.8% and −3.3% in the plane and +1.7% along its normal", "values": {"valence_offset_eV": 3.34, "conduction_offset_eV": 1.28, "work_of_separation_J_per_m2": 1.05, "shortest_distance_across_A": 1.62, "interface_dipole_eV": -1.52, "alignment": "a broken gap (type III), with the lower conduction edge in MoO₃ and the higher valence edge in CaIn₂P₂"}, "standard_errors": {"valence_offset_eV": 0.2, "conduction_offset_eV": 0.2, "interface_dipole_eV": 0.2}, "definitions": {"valence_offset_eV": "The film's valence edge less the substrate's.", "conduction_offset_eV": "The film's conduction edge less the substrate's.", "work_of_separation_J_per_m2": "The energy to part the interface into two relaxed slabs, with the film still strained.", "shortest_distance_across_A": "The shortest distance between an atom of the substrate and one of the film.", "interface_dipole_eV": "How far joining raises the film's levels against the substrate's, from where a common vacuum level puts them.", "standard_errors": "Rough allowances for tied endings, a field in a slab, charge in r²SCAN's bands or a semimetal's gap on the k-mesh. They aren't statistical, and leave out the method's own error."}, "search": ["the learned potential PET-MAD, with D3's dispersion, relaxed 32 placings of 2 pairs of endings, and has a work of separation of 1.10 J/m² for this one", "MoO₃ ends, before relaxing and in one cell of its face, in O, MoO at 1.8 Å, O at 2.2 Å", "CaIn₂P₂ ends, before relaxing and in one cell of its face, in P, In at 0.4 Å, P at 1.1 Å, Ca₂In₂ at 1.5 Å (the cut goes through a plane of P₂, and leaves it partly filled, with P)"], "other_endings": ["in the same DFT with CaIn₂P₂ ending in P, In at 0.7 Å, P at 1.3 Å, Ca₂In₂ at 1.7 Å (the cut goes through a plane of P₂, and leaves it partly filled, with P), which ranks 0.16 J/m² behind: valence offset +3.38 eV, conduction offset +1.32 eV, dipole −1.49 eV and work of separation 0.96 J/m², with a bare ionisation energy of 4.69 eV for CaIn₂P₂ and P–O nearest across (its joined cell's furthest atom, of Ca, moved 2.25 Å; less sure, for charge in r²SCAN's own bands, states deep in a bare slab's gap, a rearranged joined cell and the start of a reaction or of mixing)"], "bonding": "shortest distance across 1.62 Å (P–O, the film's atom first); contacts within 1.17 times their covalent radii and 0.7 Å of both atoms' shortest: P–O 1.4 per nm² at 1.62 Å, In–O 1.4 per nm² at 2.22 Å, Ca–O 7.0 per nm² at 2.27–2.79 Å", "structure": {"cell_A": [[0.0, 3.901, 0.0], [-18.434, 0.0, 0.0], [0.0, 0.0, 57.6]], "symbols": "O Mo O O O O Mo O O Mo O O O O Mo O O Mo O O O O Mo O O Mo O O O O Mo O O Mo O O O O Mo O O Mo O O O O Mo O O Mo O O O O Mo O O Mo O O O O Mo O O Mo O O O O Mo O O Mo O O O O Mo O O Mo O O O O Mo O O Mo O O O O Mo O O Mo O O O O Mo O O Mo O O O O Mo O O Mo O O O O Mo O P In P In Ca Ca In P In P P In P In Ca Ca In P In P P In P In Ca Ca In P In P P In P In Ca Ca In P In P P In P In Ca Ca In P In P P In P In Ca Ca In P In P P In P In Ca Ca In P In P", "substrate_atoms": 120, "positions_from_the_learned_potential_A": [[-13.83, 0.11, 6.86], [-13.83, 0.28, 8.52], [-13.83, 2.02, 8.73], [-11.99, 3.89, 9.06], [-13.83, 0.0, 10.89], [-11.99, 1.88, 11.19], [-11.98, 3.61, 11.42], [-11.98, 3.77, 13.09], [-13.83, 1.82, 13.68], [-13.83, 1.65, 15.35], [-13.83, 3.82, 15.57], [-11.98, 1.95, 15.88], [-13.83, 1.95, 17.7], [-11.98, 0.08, 18.01], [-11.98, 2.25, 18.23], [-11.98, 2.08, 19.9], [-13.83, 0.13, 20.49], [-13.8, 0.31, 22.14], [-13.77, 2.05, 22.37], [-11.94, 0.02, 22.8], [-13.84, 0.03, 24.48], [-11.96, 1.91, 24.83], [-11.95, 3.64, 24.95], [-12.22, 0.0, 26.67], [-10.14, 0.11, 6.86], [-10.14, 0.28, 8.52], [-10.14, 2.02, 8.73], [-8.3, 3.89, 9.06], [-10.14, 0.0, 10.89], [-8.3, 1.88, 11.19], [-8.3, 3.61, 11.42], [-8.3, 3.77, 13.09], [-10.14, 1.82, 13.68], [-10.14, 1.65, 15.35], [-10.14, 3.82, 15.57], [-8.3, 1.95, 15.88], [-10.14, 1.95, 17.7], [-8.3, 0.08, 18.01], [-8.3, 2.25, 18.23], [-8.3, 2.08, 19.9], [-10.14, 0.13, 20.49], [-10.1, 0.28, 22.15], [-10.1, 2.02, 22.42], [-8.29, 0.01, 22.79], [-10.09, 3.88, 24.73], [-8.28, 1.9, 25.37], [-8.28, 3.89, 25.36], [-8.23, 3.85, 27.19], [-6.45, 0.11, 6.86], [-6.45, 0.28, 8.52], [-6.46, 2.02, 8.73], [-4.61, 3.89, 9.06], [-6.46, 0.0, 10.89], [-4.61, 1.88, 11.19], [-4.61, 3.61, 11.42], [-4.61, 3.77, 13.09], [-6.45, 1.82, 13.68], [-6.45, 1.65, 15.35], [-6.45, 3.82, 15.57], [-4.61, 1.95, 15.88], [-6.45, 1.95, 17.7], [-4.61, 0.08, 18.01], [-4.61, 2.25, 18.23], [-4.61, 2.08, 19.9], [-6.45, 0.13, 20.49], [-6.5, 0.26, 22.15], [-6.47, 2.0, 22.42], [-4.64, 3.87, 22.81], [-6.52, 3.83, 24.75], [-4.61, 1.79, 24.81], [-4.61, 3.52, 24.87], [-4.63, 3.6, 26.72], [-2.77, 0.11, 6.86], [-2.77, 0.28, 8.52], [-2.77, 2.02, 8.73], [-0.93, 3.89, 9.06], [-2.77, 0.0, 10.89], [-0.93, 1.88, 11.19], [-0.92, 3.61, 11.42], [-0.92, 3.77, 13.09], [-2.77, 1.82, 13.68], [-2.77, 1.65, 15.35], [-2.77, 3.82, 15.57], [-0.92, 1.95, 15.88], [-2.77, 1.95, 17.7], [-0.92, 0.08, 18.01], [-0.92, 2.25, 18.23], [-0.92, 2.08, 19.9], [-2.77, 0.13, 20.49], [-2.77, 0.28, 22.14], [-2.81, 2.02, 22.4], [-0.96, 0.04, 22.73], [-2.72, 3.89, 24.63], [-0.88, 1.94, 24.87], [-0.88, 3.68, 24.98], [-0.55, 0.04, 26.67], [-17.52, 0.11, 6.86], [-17.52, 0.28, 8.52], [-17.52, 2.02, 8.73], [-15.67, 3.89, 9.06], [-17.52, 0.0, 10.89], [-15.67, 1.88, 11.19], [-15.67, 3.61, 11.42], [-15.67, 3.77, 13.09], [-17.51, 1.82, 13.68], [-17.51, 1.65, 15.35], [-17.51, 3.82, 15.57], [-15.67, 1.95, 15.88], [-17.51, 1.95, 17.7], [-15.67, 0.08, 18.01], [-15.67, 2.25, 18.23], [-15.67, 2.08, 19.9], [-17.51, 0.13, 20.49], [-17.53, 0.33, 22.13], [-17.53, 2.07, 22.35], [-15.65, 0.05, 22.7], [-17.5, 0.04, 24.35], [-15.67, 1.92, 24.77], [-15.67, 3.65, 24.86], [-15.93, 0.02, 26.56], [-17.38, 2.86, 50.74], [-9.48, 0.92, 49.73], [-7.8, 2.87, 49.57], [-12.35, 0.92, 49.4], [-5.65, 0.92, 49.07], [-15.07, 2.88, 49.15], [-18.08, 0.91, 49.32], [-3.73, 2.88, 48.66], [-2.16, 0.92, 48.13], [-12.46, 2.87, 47.61], [-16.16, 0.92, 47.34], [-8.02, 2.87, 46.92], [-6.5, 0.92, 46.23], [-10.57, 2.88, 45.9], [-4.35, 2.88, 45.87], [-13.66, 0.92, 45.89], [-16.77, 2.87, 45.82], [-2.33, 0.94, 45.37], [-0.82, 2.9, 44.68], [-11.16, 0.93, 44.3], [-14.83, 2.86, 44.06], [-6.73, 0.89, 43.67], [-5.19, 2.86, 42.97], [-9.22, 0.95, 42.55], [-3.14, 0.92, 42.52], [-12.36, 2.87, 42.53], [-15.49, 0.89, 42.5], [-1.08, 2.88, 42.08], [-17.98, 0.95, 41.38], [-9.88, 2.88, 41.0], [-13.55, 0.91, 40.76], [-5.45, 2.84, 40.37], [-3.91, 0.91, 39.67], [-7.94, 2.9, 39.25], [-1.86, 2.87, 39.22], [-11.08, 0.92, 39.23], [-14.21, 2.84, 39.2], [-18.24, 0.93, 38.78], [-16.7, 2.9, 38.08], [-8.61, 0.93, 37.7], [-12.27, 2.86, 37.46], [-4.17, 0.89, 37.07], [-2.64, 2.86, 36.37], [-6.66, 0.95, 35.95], [-0.58, 0.92, 35.92], [-9.8, 2.87, 35.93], [-12.93, 0.89, 35.9], [-16.96, 2.88, 35.48], [-15.42, 0.95, 34.78], [-7.33, 2.88, 34.4], [-10.99, 0.91, 34.16], [-2.89, 2.84, 33.77], [-1.37, 0.91, 33.11], [-5.4, 2.98, 32.58], [-17.73, 2.84, 32.58], [-8.48, 0.91, 32.6], [-11.71, 2.85, 32.59], [-15.65, 0.84, 32.28], [-14.28, 2.77, 31.43], [-6.13, 1.03, 31.08], [-9.53, 2.8, 30.71], [-1.48, 1.08, 30.43], [-18.4, 3.04, 29.87], [-4.07, 1.59, 29.6], [-17.32, 1.06, 28.05], [-7.55, 1.87, 28.32], [-10.88, 0.85, 29.78], [-14.76, 2.57, 28.93], [-13.31, 0.61, 28.45], [-5.15, 3.6, 28.25]], "relaxed_positions_A": [[-13.83, 0.11, 6.86], [-13.83, 0.28, 8.52], [-13.83, 2.02, 8.73], [-11.99, 3.89, 9.06], [-13.83, 0.0, 10.89], [-11.99, 1.88, 11.19], [-11.98, 3.61, 11.42], [-11.98, 3.77, 13.09], [-13.83, 1.82, 13.68], [-13.83, 1.65, 15.35], [-13.83, 3.82, 15.57], [-11.98, 1.95, 15.88], [-13.83, 1.95, 17.7], [-11.98, 0.08, 18.01], [-11.98, 2.25, 18.23], [-11.98, 2.08, 19.9], [-13.83, 0.13, 20.49], [-13.78, 0.31, 22.15], [-13.74, 2.05, 22.36], [-11.93, 0.04, 22.82], [-13.83, 0.07, 24.51], [-11.92, 1.99, 24.88], [-11.92, 4.08, 25.02], [-12.21, 0.04, 26.73], [-10.14, 0.11, 6.86], [-10.14, 0.28, 8.52], [-10.14, 2.02, 8.73], [-8.3, 3.89, 9.06], [-10.14, 0.0, 10.89], [-8.3, 1.88, 11.19], [-8.3, 3.61, 11.42], [-8.3, 3.77, 13.09], [-10.14, 1.82, 13.68], [-10.14, 1.65, 15.35], [-10.14, 3.82, 15.57], [-8.3, 1.95, 15.88], [-10.14, 1.95, 17.7], [-8.3, 0.08, 18.01], [-8.3, 2.25, 18.23], [-8.3, 2.08, 19.9], [-10.14, 0.13, 20.49], [-10.1, 0.27, 22.15], [-10.13, 2.03, 22.4], [-8.31, 0.01, 22.68], [-10.0, 3.96, 24.78], [-8.27, 1.96, 25.65], [-8.3, 3.86, 25.56], [-8.38, 3.91, 27.39], [-6.45, 0.11, 6.86], [-6.45, 0.28, 8.52], [-6.46, 2.02, 8.73], [-4.61, 3.89, 9.06], [-6.46, 0.0, 10.89], [-4.61, 1.88, 11.19], [-4.61, 3.61, 11.42], [-4.61, 3.77, 13.09], [-6.45, 1.82, 13.68], [-6.45, 1.65, 15.35], [-6.45, 3.82, 15.57], [-4.61, 1.95, 15.88], [-6.45, 1.95, 17.7], [-4.61, 0.08, 18.01], [-4.61, 2.25, 18.23], [-4.61, 2.08, 19.9], [-6.45, 0.13, 20.49], [-6.51, 0.24, 22.15], [-6.49, 2.0, 22.4], [-4.68, 3.92, 22.85], [-6.63, 3.91, 24.74], [-4.66, 1.89, 24.9], [-4.66, 3.96, 24.94], [-4.7, 3.7, 26.75], [-2.77, 0.11, 6.86], [-2.77, 0.28, 8.52], [-2.77, 2.02, 8.73], [-0.93, 3.89, 9.06], [-2.77, 0.0, 10.89], [-0.93, 1.88, 11.19], [-0.92, 3.61, 11.42], [-0.92, 3.77, 13.09], [-2.77, 1.82, 13.68], [-2.77, 1.65, 15.35], [-2.77, 3.82, 15.57], [-0.92, 1.95, 15.88], [-2.77, 1.95, 17.7], [-0.92, 0.08, 18.01], [-0.92, 2.25, 18.23], [-0.92, 2.08, 19.9], [-2.77, 0.13, 20.49], [-2.79, 0.21, 22.15], [-2.83, 2.01, 22.39], [-0.95, 0.09, 22.72], [-2.73, 3.91, 24.65], [-0.87, 1.97, 24.86], [-0.89, 3.74, 24.99], [-0.55, 0.07, 26.67], [-17.52, 0.11, 6.86], [-17.52, 0.28, 8.52], [-17.52, 2.02, 8.73], [-15.67, 3.89, 9.06], [-17.52, 0.0, 10.89], [-15.67, 1.88, 11.19], [-15.67, 3.61, 11.42], [-15.67, 3.77, 13.09], [-17.51, 1.82, 13.68], [-17.51, 1.65, 15.35], [-17.51, 3.82, 15.57], [-15.67, 1.95, 15.88], [-17.51, 1.95, 17.7], [-15.67, 0.08, 18.01], [-15.67, 2.25, 18.23], [-15.67, 2.08, 19.9], [-17.51, 0.13, 20.49], [-17.53, 0.31, 22.15], [-17.5, 2.07, 22.34], [-15.62, 0.09, 22.69], [-17.49, 0.05, 24.35], [-15.66, 1.98, 24.78], [-15.65, 3.72, 24.88], [-15.9, 0.09, 26.58], [-17.5, 2.74, 50.79], [-9.6, 0.8, 49.78], [-7.92, 2.76, 49.62], [-12.47, 0.8, 49.45], [-5.77, 0.81, 49.12], [-15.19, 2.76, 49.21], [-18.2, 0.79, 49.37], [-3.85, 2.76, 48.72], [-2.29, 0.81, 48.19], [-12.59, 2.75, 47.66], [-16.28, 0.8, 47.4], [-8.14, 2.75, 46.98], [-6.62, 0.8, 46.29], [-10.69, 2.76, 45.95], [-4.47, 2.76, 45.93], [-13.78, 0.8, 45.95], [-16.89, 2.75, 45.88], [-2.45, 0.82, 45.43], [-0.95, 2.78, 44.73], [-11.28, 0.81, 44.35], [-14.95, 2.74, 44.11], [-6.85, 0.77, 43.73], [-5.31, 2.74, 43.02], [-9.34, 0.83, 42.61], [-3.26, 0.8, 42.58], [-12.48, 2.75, 42.58], [-15.61, 0.77, 42.56], [-1.2, 2.76, 42.14], [-18.1, 0.83, 41.43], [-10.0, 2.76, 41.05], [-13.67, 0.79, 40.81], [-5.57, 2.72, 40.43], [-4.04, 0.79, 39.72], [-8.06, 2.78, 39.31], [-1.98, 2.75, 39.28], [-11.2, 0.8, 39.28], [-14.33, 2.72, 39.26], [-18.36, 0.81, 38.84], [-16.82, 2.78, 38.13], [-8.73, 0.81, 37.75], [-12.39, 2.74, 37.51], [-4.29, 0.77, 37.13], [-2.76, 2.74, 36.42], [-6.79, 0.83, 36.01], [-0.7, 0.8, 35.98], [-9.92, 2.75, 35.98], [-13.05, 0.77, 35.96], [-17.08, 2.76, 35.54], [-15.55, 0.83, 34.83], [-7.45, 2.76, 34.45], [-11.12, 0.79, 34.21], [-3.01, 2.72, 33.83], [-1.5, 0.79, 33.15], [-5.53, 2.86, 32.64], [-17.85, 2.73, 32.64], [-8.57, 0.79, 32.67], [-11.83, 2.73, 32.66], [-15.77, 0.74, 32.31], [-14.4, 2.67, 31.46], [-6.21, 0.92, 31.12], [-9.66, 2.68, 30.82], [-1.58, 0.88, 30.51], [-18.55, 2.84, 29.89], [-4.15, 1.49, 29.64], [-17.34, 0.82, 28.21], [-7.71, 1.94, 28.39], [-11.0, 0.73, 29.89], [-14.87, 2.53, 28.95], [-13.39, 0.58, 28.53], [-5.23, 3.52, 28.27]], "largest_force_eV_per_A": 0.059}, "notes_on_the_results": {"warnings": ["Alone, the slab of CaIn₂P₂ has states deep in its gap, as a face that isn't fully reconstructed does. Its bare levels, the dipole and the work may therefore be far from a real surface's, and so may the line-up where the crystals hardly bond.", "In r²SCAN's narrower gaps the two crystals' bands overlap, so charge that passes between them may make the offsets too small.", "The joined cell has rearranged, moving an atom of Ca in CaIn₂P₂ by 1.4 Å, and another search could end elsewhere."]}, "run_times": ["structure search with the learned potential PET-MAD and D3 (190 atoms): 569 s on 16 vCPUs (AMD EPYC).", "r²SCAN+rVV10 potentials and edges of a bulk crystal in our DFT code, 2 runs (10 to 16 atoms): 6 to 14 s each on 16 vCPUs (AMD EPYC, Intel Xeon).", "HSE06 band edges of a bulk crystal in our DFT code, 2 runs (10 to 16 atoms): 13 s each on 16 vCPUs (Intel Xeon).", "r²SCAN+rVV10 relaxation of a slab in our DFT code, 8 runs (70 to 190 atoms): 126 to 2,887 s each on 16 vCPUs (AMD EPYC, Intel Xeon).", "r²SCAN+rVV10 single point of a slab in our DFT code, 5 runs (70 to 190 atoms): 49 to 470 s each on 16 vCPUs (AMD EPYC, Intel Xeon)."]}